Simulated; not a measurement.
{"formula": "Ni3CoTe8", "space_group": "C2/m", "property": "plasma frequency and Fermi velocity", "method": {"name": "r²SCAN+rVV10", "program": "The DFT code and BoltzTraP2 26.3.1", "known_error": "In our tests on 28 metals, its plasma frequencies missed the measured ones by 13% in the median and were mostly too high, most of all in the magnets Fe and FeSn, at 1.7 and 2.6 times the measured."}, "notes": ["BoltzTraP2 interpolated the bands from 1581 irreducible k-points. The sums over the Fermi surface are at 300 K, without spin–orbit coupling. The plasma frequency is Drude's, unscreened. All electrons are taken to have one mean free path λ, which isn't calculated. Correlations that make electrons heavier are left out."], "values": {"plasma_frequency_eV": 3.58, "rms_fermi_velocity_1e5_m_per_s": 5.06, "resistivity_times_mean_free_path_1e-16_ohm_m2": 21.6, "lowest_plasma_frequency_eV": 3.11, "highest_plasma_frequency_eV": 3.96, "resistivity_times_mean_free_path_along_best_axis_1e-16_ohm_m2": 19.1, "resistivity_times_mean_free_path_along_worst_axis_1e-16_ohm_m2": 25.3}, "structure": {"cell": {"a": 10.674, "b": 7.676, "c": 8.502, "beta": 128.54}, "sites": [["Ni", "2a", 0, 0, 0], ["Ni", "4f", 0.25, 0.25, 0.5], ["Co", "2b", 0, 0.5, 0], ["Te", "4i", 0.0476, 0, 0.3341], ["Te", "4i", 0.4539, 0, 0.6692], ["Te", "8j", 0.2031, 0.2533, 0.1622]], "relaxed_in": "r²SCAN+rVV10", "starting_structure": "a guess, made by putting other elements into a known structure and scaling its cell"}, "ground_state": {"method": "r²SCAN+rVV10", "program": "dft", "energy_above_hull_meV_per_atom": 0, "magnetic_order": "none"}, "notes_on_the_results": {"notes": ["The plasma frequency is 3.96 eV along b, 3.62 at 5° from the normal to the ab plane and 3.11 at 5° from a, with a root mean square of 3.58. On their own k-mesh, these sums have 0.43 states per eV and atom at the Fermi level.", "The resistivity times λ is 19.1 × 10⁻¹⁶ Ω m² along b, 21.4 normal to the ab plane and 25.3 along a, with a harmonic mean of 21.6."]}, "run_times": {"this_property": ["r²SCAN+rVV10 single point with band energies, 8 runs (12 atoms, 175 k-points): from 28 s (bands at 88 k-points) to 70 s (bands at 790 k-points) on 16 vCPUs (Intel Xeon), summing to 6.8 min.", "BoltzTraP2, band interpolation and Boltzmann transport, 4 runs (12 atoms, 8 bands): from 9 s (88 irreducible k-points) to 21 s (1,581 irreducible k-points) on 4 vCPUs (AMD EPYC), summing to 49 s.", "Together these used 1.9 vCPU-hours."]}}